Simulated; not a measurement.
{"formula": "BiNb3Te3", "space_group": "P6_3/m", "property": "plasma frequency and Fermi velocity", "method": {"name": "r²SCAN+rVV10", "program": "The DFT code and BoltzTraP2 26.3.1", "known_error": "In our tests on 28 metals, its plasma frequencies missed the measured ones by 13% in the median and were mostly too high, most of all in the magnets Fe and FeSn, at 1.7 and 2.6 times the measured."}, "notes": ["BoltzTraP2 interpolated the bands from 3430 irreducible k-points. The sums over the Fermi surface are at 300 K, without spin–orbit coupling. The plasma frequency is Drude's, unscreened. All electrons are taken to have one mean free path λ, which isn't calculated. Correlations that make electrons heavier are left out."], "structure": {"cell": {"a": 10.669, "c": 3.743}, "sites": [["Bi", "2c", "1/3", "2/3", 0.25], ["Nb", "6h", 0.4876, 0.1035, 0.25], ["Te", "6h", 0.3369, 0.2733, 0.25]], "relaxed_in": "r²SCAN+rVV10", "starting_structure": "a guess, made by putting other elements into another crystal's structure, and relaxing or resizing it with learned potentials"}, "values": {"plasma_frequency_eV": 1.17, "rms_fermi_velocity_1e5_m_per_s": 1.97, "resistivity_times_mean_free_path_1e-16_ohm_m2": 78.8, "lowest_plasma_frequency_eV": 0.92, "highest_plasma_frequency_eV": 1.57, "resistivity_times_mean_free_path_along_best_axis_1e-16_ohm_m2": 46.5, "resistivity_times_mean_free_path_along_worst_axis_1e-16_ohm_m2": 121}, "ground_state": {"method": "r²SCAN+rVV10", "program": "dft", "energy_above_hull_meV_per_atom": 54, "magnetic_order": "none"}, "notes_on_the_results": {"notes": ["The plasma frequency is 0.92 eV in the ab plane and 1.57 along c, with a root mean square of 1.17. On their own k-mesh, these sums have 0.36 states per eV and atom at the Fermi level.", "The resistivity times λ is 121 × 10⁻¹⁶ Ω m² in the ab plane and 46.5 along c, with a harmonic mean of 78.8."]}, "run_times": {"this_property": ["r²SCAN+rVV10 single point with band energies, 13 runs (14 atoms, 176 k-points): from 10 s (bands at 35 k-points) to 2.2 min (bands at 1,225 k-points) on 16 vCPUs (Intel Xeon), summing to 14 min.", "BoltzTraP2, band interpolation and Boltzmann transport, 5 runs (14 atoms, 8 bands): from 2 s (80 irreducible k-points) to 11 s (1,225 irreducible k-points) on 4 vCPUs (AMD EPYC), summing to 22 s.", "BoltzTraP2, band interpolation and Boltzmann transport (14 atoms, 8 bands, 3,430 irreducible k-points): 42 s on 32 vCPUs (AMD EPYC).", "Together these used 4.2 vCPU-hours."]}}